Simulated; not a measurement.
{"film": "amorphous In–Ga oxide (In:Ga = 1:2)", "defect": "one added Cl", "series": "Added Cl atoms in amorphous In–Ga oxide (In:Ga = 1:2), from site to site", "method": "Plane-wave PAW DFT in our DFT code, at the one k-point (¼, ¼, ¼) and at the film's own fixed lattice. r²SCAN found the structures, with the middle of a smooth cutoff at 330 eV in the searches and then at 540 eV. HSE06, DD-PBE0 and HISS are single points at those structures, at 510 eV. DD-PBE0 has 1/ε∞ = 0.284 of exact exchange, by the film's calculated ε∞, and HISS is a double range-separated hybrid. An even number of electrons was relaxed without spin, and then tested for a lower magnetic state in r²SCAN, but not in the hybrids. \"HSE06, relaxed\" is no single point, but has each structure converged again in HSE06. At each charge DFT relaxed starting structures about the site. Where a first round of those gave a form of the wanted sort, with an even number of electrons, a learned potential proposed more. The lowest form of that sort was taken, which needn't be the lowest in the cell. Where hops were searched, it then settled, step by step, into any lower minimum that it reaches with its charge kept, either over less than 0.2 eV or, if that minimum is no hop away, by a way no higher than its lowest hop. The film wasn't annealed about it. Only the ion Cl⁻ was searched, between the film's atoms or in the place of an O that it pushes out. The first starts lay within about 3.5 Å of the chosen O, and were followed wherever they relaxed to. A hop moves the defect by over 1.5 Å, or changes which anions are bonded to each other. It keeps its charge all the way, and in r²SCAN has a barrier back of at least 0.15 eV. Ways on which the charge leaves for a band weren't aimed at, and don't count. A move of under 2.5 Å counts only if the ion both loses a metal and gains one. Changing places with an O was hardly searched. A hop may only cross the void that it's in, and leaving that can take several times as much, so the lowest doesn't show how mobile it is. A hop's barrier is r²SCAN's highest saddle over the start, with no zero-point energy or correction for images. Where it has several, those within 0.1 eV of that one were tested too, and some lower ones, as where its prefactor is large. Its rate adds the waiting time over any of them that lengthens the wait by a quarter or more in some method. An untested one may still be the slowest. A rate is along that one way, and counts no time in any minimum but the start. A hop's end may fall further. A single hop may be undone, so these aren't the activation energies of diffusion. Climbing-image nudged elastic bands (NEBs) ran towards the likeliest neighbouring minima. A saddle was sought at each hump, and any that converged was relaxed down both sides, until saddles, or NEBs with no hump, joined the two ends, or a few rounds had run. The lowest hops found are given, with each sort of end in turn. Rates are from harmonic transition-state theory with quantum modes and no thermal expansion, times Skodje and Truhlar's tunnelling factor for a parabolic barrier. A prefactor is one saddle's rate divided by exp(−barrier/kT), so it includes the zero-point energy, which the barrier leaves out. Every method's rate has r²SCAN's prefactor, in which any other mode within 15 cm⁻¹ of zero counts as 15. The modes are the whole cell's, at the lower cutoff. Structures and charges are r²SCAN's. A way that was still unjoined after a few rounds of NEBs was dropped, unless those put it under every joined hop, in which case more were run. In, Ga and Zn count as bonded to O, F or N within 2.65, 2.35 and 2.5 Å, and to Cl within 0.35 more. Two anions are bonded within 2.1 Å, or 2.3 with Cl. A metal's count of O leaves out an added O₂. Its bond to O is broken or made if it passes that length by 0.15 Å on both sides.", "film's_making": "The film is modelled by 8 cubic, periodic and stoichiometric cells of 180 atoms, with no surface and no hydrogen of their own. A learned potential cooled each from a melt, at 10 K/ps from 1,900 to 700 K, at no pressure. r²SCAN relaxed the cells to zero pressure, though a cube keeps a shear stress of about 1 GPa, and aged them: it put a vacancy (neutral, and +2) or a proton at each O, or a hydride beside each metal atom, relaxed, undid that and relaxed again, and kept any form that was over 0.04 eV lower with no O–O or metal–metal bond. A wider search can still find lower ones. A sputtered or ALD film isn't made so, and its structure may differ.", "known_errors": "At 14 sites of seven such defects in two compositions, r²SCAN's search was repeated with about twice the starts and paths. Two, of F and Cl in an O's place, found lower starts and hadn't ended. Of the others' 14 lowest barriers, eight stayed within 0.05 eV, and six fell, by 3 to 23%, so a lower hop is often missed. Converged again in cells four times as large, in r²SCAN at the lower cutoff, 13 barriers moved by 0.06 eV (root mean square; 4% of their mean), and one of them by about 20%. Another, which moves 26 atoms, didn't converge there. At the same structures, 94 r²SCAN barriers, none of them O₂'s, differed in VASP by 0.05 eV (root mean square; 4% of their mean), and the oxide ion's by 9%. Against the RPA at the same structures, 131 barriers of F, Cl, N₂ and the oxide ion differed by 8% in r²SCAN, 4% in HSE06, 5% in DD-PBE0 and 14% in HISS (root mean squares, over their mean of 1.3 eV). These defects' prefactors weren't tested, and nor was the harmonic approximation.", "lab_check": "We know of no measured barrier or rate that is surely this defect's, so these values are unchecked.", "cell": {"atoms": "In24 Ga48 O108", "side_Å": 13.11, "film's_density_g/cm³": 5.82}, "site": "cell 7, site 105, an O that was chosen at random, apart from its cell's others", "charges": [{"charge": "−1", "start": {"it_is": "a chloride ion", "its_anions": [{"atom": "Cl", "its_metals_(and_how_many_O_each_has)": "Ga at 2.18 Å (3 O)", "Bader_charge_e": -0.64}]}, "search": "42 relaxations at neighbouring places, 38 NEBs and 26 saddles, some of which may be the same", "hops": [{"hop": "Cl moves to another place", "its_move_Å": 3.46, "its_metals": {"kept": "none", "lost": "Ga", "gained": "InGa"}, "saddles_on_the_way": 1, "film's_change": {"furthest_move": "Cl by 3.46 Å", "move_over_0.5_Å": "1 Cl, 10 O, 1 In and 1 Ga", "bonds_broken": "2 In–O and 1 Ga–O", "bonds_made": "1 In–O and 3 Ga–O"}, "saddle": {"its_unstable_mode_moves_most": "Cl", "its_anions": [{"atom": "Cl", "its_metals_(and_how_many_O_each_has)": "Ga at 2.35 Å (4 O), In at 2.84 Å (6 O)", "Bader_charge_e": -0.68}], "atoms_within_3.5_Å_of_the_moving_Cl_xyz": "Cl 0.00 0.00 0.00; Ga -1.56 -1.39 -1.08; O -2.71 0.24 -0.40; O -0.23 0.33 2.74; In -2.11 0.83 1.70; O 2.38 1.17 -1.15; O -0.31 -2.70 -1.27; O -1.39 -0.39 -2.66; Ga -1.76 1.36 -2.17; Ga 2.50 2.07 0.52; O 3.07 0.27 1.20; Ga 1.51 1.14 -2.72; O -0.07 2.11 -2.68; O 2.56 -2.28 0.30; O 1.41 2.50 1.98; Ga 1.20 -3.23 -0.53", "imaginary_wavenumber_cm⁻¹": 56}, "end": {"it_is": "a chloride ion", "its_anions": [{"atom": "Cl", "its_metals_(and_how_many_O_each_has)": "Ga at 2.37 Å (4 O), In at 2.80 Å (6 O)", "Bader_charge_e": -0.68}]}, "end_over_the_start_eV": {"r²SCAN": 0.28, "HSE06": 0.27, "DD-PBE0": 0.29, "HISS": 0.43, "HSE06, relaxed": 0.28}, "barrier_eV": {"r²SCAN": 0.69, "HSE06": 0.71, "DD-PBE0": 0.73, "HISS": 0.84, "HSE06, relaxed": 0.73}, "barrier's_range_across_methods": {"eV": 0.15, "percent_of_their_mean": 20}, "zero-point_change_eV": -0.03, "rates": {"100 °C": {"prefactor_THz": 24.0, "log10_of_the_rate_per_second": {"r²SCAN": 4.0, "HSE06": 3.8, "DD-PBE0": 3.5, "HISS": 2.0, "HSE06, relaxed": 3.6}, "range_in_decades": 2.0}, "250 °C": {"prefactor_THz": 23.0, "log10_of_the_rate_per_second": {"r²SCAN": 6.7, "HSE06": 6.5, "DD-PBE0": 6.3, "HISS": 5.3, "HSE06, relaxed": 6.4}, "range_in_decades": 1.4}, "400 °C": {"prefactor_THz": 23.0, "log10_of_the_rate_per_second": {"r²SCAN": 8.2, "HSE06": 8.0, "DD-PBE0": 7.9, "HISS": 7.1, "HSE06, relaxed": 7.9}, "range_in_decades": 1.1}}, "notes": ["Much of the cell rearranges on the way, so its barrier and prefactor may depend strongly on the cell's size."]}, {"hop": "Cl moves to another place", "its_move_Å": 3.53, "its_metals": {"kept": "none", "lost": "Ga", "gained": "In2Ga"}, "saddles_on_the_way": 3, "film's_change": {"furthest_move": "Cl by 3.53 Å", "move_over_0.5_Å": "1 Cl, 8 O and 1 Ga", "bonds_broken": "1 In–O and 2 Ga–O", "bonds_made": "2 In–O and 3 Ga–O"}, "saddle": {"its_unstable_mode_moves_most": "Cl", "its_anions": [{"atom": "Cl", "its_metals_(and_how_many_O_each_has)": "Ga at 2.38 Å (4 O), In at 2.78 Å (6 O)", "Bader_charge_e": -0.68}], "atoms_within_3.5_Å_of_the_moving_Cl_xyz": "Cl 0.00 0.00 0.00; Ga -1.03 -1.16 -1.80; O 1.20 1.20 1.96; O -0.78 -2.52 -0.50; In 1.14 2.51 0.29; O -1.89 0.47 -2.10; O 0.87 2.03 -1.90; Ga 1.66 0.38 -2.59; O 0.38 -0.86 -3.02; Ga -1.02 2.13 -2.33; Ga 2.81 0.31 1.81; Ga -2.16 -2.50 0.69; O 2.32 -1.58 1.92; O -1.02 3.28 0.51", "imaginary_wavenumber_cm⁻¹": 67}, "end": {"it_is": "a chloride ion", "its_anions": [{"atom": "Cl", "its_metals_(and_how_many_O_each_has)": "In at 2.65 Å (5 O), Ga at 2.66 Å (4 O), In at 2.75 Å (5 O)", "Bader_charge_e": -0.67}]}, "end_over_the_start_eV": {"r²SCAN": 0.98, "HSE06": 0.9, "DD-PBE0": 0.9, "HISS": 0.98, "HSE06, relaxed": 0.9}, "barrier_eV": {"r²SCAN": 1.56, "HSE06": 1.46, "DD-PBE0": 1.44, "HISS": 1.46, "HSE06, relaxed": 1.46}, "barrier's_range_across_methods": {"eV": 0.12, "percent_of_their_mean": 8}, "zero-point_change_eV": 0.02, "rates": {"100 °C": {"prefactor_THz": 11.0, "log10_of_the_rate_per_second": {"r²SCAN": -8.0, "HSE06": -6.6, "DD-PBE0": -6.4, "HISS": -6.7, "HSE06, relaxed": -6.7}, "range_in_decades": 1.6}, "250 °C": {"prefactor_THz": 13.0, "log10_of_the_rate_per_second": {"r²SCAN": -1.9, "HSE06": -0.9, "DD-PBE0": -0.8, "HISS": -1.0, "HSE06, relaxed": -0.9}, "range_in_decades": 1.1}, "400 °C": {"prefactor_THz": 14.0, "log10_of_the_rate_per_second": {"r²SCAN": 1.5, "HSE06": 2.3, "DD-PBE0": 2.4, "HISS": 2.2, "HSE06, relaxed": 2.2}, "range_in_decades": 0.9}}}], "barriers_of_the_other_hops_that_were_found,_in_r²SCAN_at_the_lower_cutoff_eV": [1.58], "notes": ["While its hops were searched, it settled 0.09 eV under the first search's lowest form, in r²SCAN, and they start from there."]}], "note_on_the_runs": "A run of rough relaxations has up to four, with the time of all and the steps of the longest.", "run_times": ["rough r²SCAN relaxations of a search, in our DFT code, 12 runs (181 atoms): 215 to 1,546 s each on 4 vCPUs (AMD EPYC, AMD EPYC 9755, Intel Xeon).", "rough r²SCAN bands, with their saddles and descents, in our DFT code, 38 runs (181 atoms): 256 to 4,321 s each on 4 vCPUs (AMD EPYC, AMD EPYC 9755, Intel Xeon).", "r²SCAN saddle search and single point, in our DFT code, 2 runs (181 atoms): 285 to 593 s each on 8 vCPUs (AMD EPYC, Intel Xeon).", "single points in HSE06, DD-PBE0, HISS, with the search for lower states, in our DFT code, 4 runs (181 atoms): 40 to 47 s each on one H100.", "HSE06 saddle search and single point, in our DFT code, 2 runs (181 atoms): 30 to 37 s each on one H100.", "r²SCAN relaxation and single point, in our DFT code, 2 runs (181 atoms): 244 to 292 s each on 8 vCPUs (AMD EPYC, AMD EPYC 9755).", "HSE06 relaxation and single point, in our DFT code, 2 runs (181 atoms): 23 to 25 s each on one H100.", "the whole cell's rough r²SCAN force constants, by finite differences, in our DFT code, 3 runs (181 atoms): 202 to 235 s each on one H100."]}